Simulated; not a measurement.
{"property": "cleavage with guests", "host": "Al2O3", "host_structure": "corundum-type", "plane": "(0 1 -1 2)", "guest": "Mg on Al sites", "coverage": "2.05 per nm², which is 1 in 2 of the plane's own cells", "series": ["The cleavage of corundum-type Al2O3 on (0 1 -1 2), with guests on Al sites, 1 in 2 cells", "The cleavage of corundum-type Al2O3 on (0 1 -1 2), with Mg on Al sites"], "definition": "The guests lie in an ordered sheet at the cut. The work of separation is the energy to part the crystal at a cut, per unit area, and so is the sum of the two new faces' energies. The rigid one moves the two sides apart with no atom relaxed, and the traction is its slope with the opening. The relaxed work's change for each guest is the guest's energy on the new face less that in the crystal, which is the segregation energy in Rice and Wang's theory of embrittlement. A negative one weakens the crystal. The number of guests is fixed, as in a fast fracture, and every cell is neutral. The relaxed work takes them from their lowest form in the crystal to their lowest on a face, and the rigid one parts the crystal as it has relaxed around them. The rigid values are those of one cut. The cut one layer further along, or one that leaves the guests on the other half, can be weaker. Other defects of the same atoms in the crystal, such as an interstitial guest beside a vacancy, weren't searched, and may be lower. The z axis is the plane's normal, so a slab's upper face is (0 1 -1 2).", "method": "r²SCAN in VASP 6.6.1 (a patched build), on 60 sites that are 10.4 Å thick, in a cell of 6.99 × 6.99 Å at 94°, with about 12.5 Å of vacuum once they're apart. The learned potential PET-MAD ranked the plane's cuts, of which r²SCAN's lowest was taken, and searched the clean faces for a reconstruction in this cell. It then relaxed the guest from the faces' outermost Al sites, and from each sort of Al site in the crystal, in 50 relaxations. r²SCAN relaxed the lowest forms, and every value and structure here is DFT's. In the crystal the plane's lattice and the cell's lean were held, and its height relaxed on the coarser mesh, so the traction at no opening isn't quite zero. Moments were tried with the guest in the crystal and on a face. Proposed forms in which a layer peels off were left out, since in a metastable crystal they begin another phase. So were clean faces on which the search's heat or hard shakes had put an atom on another element's site, or sunk one metal below another, which takes diffusion. The slab's middle, with 20 of its atoms, was held as in the crystal. The rest was relaxed on 4 k-points, and the energy is on 15 k-points, with Gaussian smearing of 0.07 eV and, where its faces differ, a dipole correction. A relaxation had that only if the slab has a gap and its two vacuum levels differ by over 1 eV. The closed cell has the same points in the plane, and its cut was opened by lengthening its third vector, with fewer points along that as it opens. All values are from plane waves to 600 eV and the PAW datasets Al, O_GW_new and Mg. Stresses were corrected for the basis's Pulay stress. Moments, parallel on each face, were tried on the atoms that lose bonds, in the rigid cut and in any low slab with a gap under 0.6 eV. A magnetic state is given if it's over 4 meV lower, so where moments are just setting in, a traction can be too high by a few per cent of the peak. PBEsol and r²SCAN+rVV10 repeated the key energies, and the traction at r²SCAN's peak, as single points on its structures, strained to their own lattices, but for r²SCAN+rVV10, which is on r²SCAN's. HSE06 repeated the relaxed work on the unstrained structures and 8 k-points, with r²SCAN's change to the finer mesh added. The other functionals had the starting moments of r²SCAN's magnetic states, and tried no others. But where the guest's odd electron had no moment, HSE06 was also run with the cell's moment held at 1 μB, and the lower state is given. Holding it lowered the closed cell by 0.06 eV. Bader's charges are from critic2. Neighbours are listed out to 2.26 Å, or to 1.22 times the nearest one's distance if that is more, and gaps are those on the k-mesh. There is no spin–orbit coupling, zero-point motion or temperature.", "known_errors": "Values of this sort haven't been checked against measurements. In a few tests, a finer k-mesh, a thicker slab or single points in a second code, our DFT code, moved a guest's change in the relaxed work by about 0.01 eV, or under 1% of its cell's work. A harder search of 9 random cases moved none by over 0.01 eV. Those forms are included, but a face, or a guest on a site, may have a lower one too. The changes in the rigid work and the traction depend far more on the guest's form, and on how it lies to the cut: with N in AlN, two equally low forms give the first as 0.0 and −1.0 eV. ", "doubts": ["Some of these results are doubtful; see the notes after them."], "change_in_the_relaxed_work_eV_per_guest": {"r2SCAN": -1.3, "PBEsol": -1.1, "r2SCAN+rVV10": -1.34, "HSE06": -1.75}, "agreement_on_that_change": "The methods agree on the sign. They span 0.65 eV, or 47% of their mean size.", "change_in_the_relaxed_work_percent": {"r2SCAN": -10.9, "PBEsol": -9.8, "r2SCAN+rVV10": -10.0, "HSE06": -15.8}, "change_in_the_rigid_work_eV_per_guest": {"r2SCAN": -1.51, "PBEsol": -1.37, "r2SCAN+rVV10": -1.54}, "change_in_the_peak_traction_percent": {"r2SCAN": -9.5, "PBEsol": -9.0, "r2SCAN+rVV10": -9.2}, "agreement_on_the_traction's_change": "The methods agree on the sign. They span 0.5 percentage points, or 5% of their mean size.", "relaxed_work_of_separation_J_per_m2": {"with_guests": {"r2SCAN": 3.51, "PBEsol": 3.32, "r2SCAN+rVV10": 3.96, "HSE06": 3.06}, "clean": {"r2SCAN": 3.94, "PBEsol": 3.68, "r2SCAN+rVV10": 4.4, "HSE06": 3.64}}, "peak_traction_GPa": {"with_guests": {"r2SCAN": 39.0, "PBEsol": 36.6, "r2SCAN+rVV10": 40.3}, "clean": {"r2SCAN": 43.1, "PBEsol": 40.2, "r2SCAN+rVV10": 44.4}}, "cut": {"bonds_broken_in_the_cell": "8 Al–O of 1.86 Å", "outermost_atoms": "4 O on both faces", "gap_between_its_atomic_planes_ang": 1.35}, "perfect_crystal_r2SCAN": {"space_group": "R-3c (167)", "conventional_cell_to_which_the_indices_refer": {"a_ang": 4.755, "c_ang": 12.986, "gamma": 120.0}, "gap_eV": 7.19, "atoms": [{"element": "O", "neighbours_ang": "2 Al at 1.855, 2 Al at 1.967", "bader_charge_e": -1.68}, {"element": "Al", "neighbours_ang": "3 O at 1.855, 3 O at 1.967", "bader_charge_e": 2.52}]}, "guest_in_the_crystal_r2SCAN": {"distance_from_the_cut's_middle_ang": 1.01, "neighbours_ang": "3 O at 1.951, 2 O at 2.082, 1 O at 2.095", "bader_charge_e": 1.66, "expansion_along_the_normal_ang": 0.06, "gap_eV": 0.0, "starts_on_the_coarser_mesh": [{"start": "one of the search's", "ended": "as the one given"}, {"start": "a shake of the best", "energy_eV": 0.0}], "structure": {"cell_ang": [[4.755, -5.126, 0.0], [4.755, 5.126, 0.0], [-2.378, -1.492, 10.49]], "atoms_ang": ["O -1.638 6.353 0.693", "O -0.714 3.771 0.684", "Al 2.391 -0.581 1.039", "Al 0.011 7.121 1.029", "O 0.924 5.659 1.756", "O 1.451 3.094 1.761", "Al 2.389 1.653 2.463", "Al -0.014 9.336 2.469", "O 3.099 5.000 2.846", "O 4.034 2.403 2.853", "O 0.727 4.130 4.175", "O 1.649 1.567 4.168", "Al 4.756 -2.788 4.529", "Al 2.373 4.909 4.538", "O 3.296 3.459 5.241", "O 3.836 0.883 5.225", "Al 4.749 -0.555 5.958", "Al 2.375 7.142 5.959", "O 5.482 2.786 6.312", "O 6.398 0.229 6.305", "O 3.135 1.900 7.608", "O 3.998 -0.641 7.648", "Al 7.128 -4.948 8.038", "Al 4.739 2.701 8.028", "O 5.670 1.272 8.743", "O 6.142 -1.239 8.677", "Al 4.762 4.923 9.464", "O 7.851 0.565 9.812", "O 8.896 -1.951 9.821", "O 3.112 6.327 0.680", "O 3.992 3.751 0.790", "Al 7.130 -0.586 1.047", "Al 4.757 7.103 1.037", "O 5.681 5.658 1.747", "O 6.222 3.096 1.750", "Al 7.133 1.648 2.467", "Al 4.759 9.338 2.466", "O 7.862 4.978 2.819", "O 8.783 2.421 2.822", "O 5.482 4.134 4.172", "O 6.408 1.575 4.178", "Al 9.514 -2.788 4.539", "Al 7.131 4.903 4.528", "O 8.052 3.453 5.238", "O 8.590 0.896 5.251", "Al 9.510 -0.554 5.960", "Al 7.136 7.132 5.946", "O 10.236 2.780 6.306", "O 11.157 0.218 6.303", "O 7.856 1.922 7.666", "O 8.765 -0.654 7.658", "Al 11.879 -4.985 8.015", "Al 9.523 2.691 8.028", "O 10.381 1.207 8.695", "O 10.995 -1.308 8.723", "Al 11.887 -2.755 9.455", "Al 9.517 4.923 9.450", "O 12.634 0.503 9.826", "O 13.549 -2.018 9.816", "Mg 7.128 -2.712 9.490"]}}, "guest_on_a_face_r2SCAN": {"face": "upper", "height_over_the_host's_outermost_atom_ang": -0.21, "neighbours_ang": "1 O at 1.904, 1 O at 1.983, 1 O at 2.046, 1 O at 2.070, 1 O at 2.133", "bader_charge_e": 1.69, "moment_muB": 0.0, "ionisation_energy_of_the_highest_filled_level_which_may_be_a_surface_state_eV": {"upper_face": 6.18, "lower_face": 6.54}, "moment_muB_per_cell": 1.0, "starts_on_the_coarser_mesh": [{"start": "one of the search's", "energy_eV": 0.2, "face": "upper", "height_over_the_host's_outermost_atom_ang": -0.21, "neighbours_ang": "1 O at 1.915, 1 O at 1.986, 1 O at 2.004, 1 O at 2.070, 1 O at 2.147"}, {"start": "a trial of moments", "ended": "as the one given"}, {"start": "a shake of the best", "energy_eV": 0.0}], "structure": {"cell_ang": [[4.755, -5.126, 0.0], [4.755, 5.126, 0.0], [0.0, 0.0, 21.6]], "atoms_ang": ["O -1.613 6.247 6.292", "O -0.764 3.684 6.292", "Al 2.515 -0.548 6.700", "Al -0.137 7.141 6.701", "O 0.930 5.664 7.220", "O 1.447 3.102 7.220", "Al 2.360 1.656 7.986", "Al 0.019 9.345 7.987", "O 3.112 4.960 8.424", "O 4.021 2.398 8.423", "O 0.728 4.131 9.728", "O 1.649 1.568 9.728", "Al 4.755 -2.787 10.085", "Al 2.378 4.902 10.085", "O 3.299 3.456 10.793", "O 3.834 0.893 10.793", "Al 4.755 -0.554 11.501", "Al 2.378 7.135 11.501", "O 5.484 2.780 11.858", "O 6.405 0.217 11.858", "O 3.108 1.903 13.195", "O 4.008 -0.627 13.155", "Al 7.119 -4.940 13.590", "Al 4.706 2.709 13.622", "O 5.684 1.290 14.346", "O 6.150 -1.241 14.336", "Al 4.630 4.907 14.893", "O 7.891 0.694 15.293", "O 8.854 -1.860 15.358", "O 3.142 6.247 6.293", "O 3.991 3.684 6.293", "Al 7.271 -0.548 6.701", "Al 4.618 7.141 6.701", "O 5.686 5.665 7.219", "O 6.203 3.101 7.219", "Al 7.115 1.656 7.987", "Al 4.773 9.345 7.986", "O 7.867 4.961 8.423", "O 8.777 2.398 8.423", "O 5.484 4.131 9.728", "O 6.405 1.568 9.728", "Al 9.511 -2.787 10.085", "Al 7.133 4.902 10.085", "O 8.054 3.456 10.793", "O 8.590 0.893 10.793", "Al 9.511 -0.554 11.501", "Al 7.133 7.135 11.501", "O 10.239 2.780 11.858", "O 11.160 0.217 11.858", "O 7.886 1.945 13.159", "O 8.761 -0.630 13.167", "Al 11.884 -4.991 13.580", "Al 9.558 2.673 13.575", "O 10.401 1.224 14.390", "O 10.997 -1.282 14.329", "Al 11.978 -2.771 14.845", "Al 9.472 4.896 14.806", "O 12.745 0.530 15.360", "O 13.458 -1.872 15.345", "Mg 7.173 -2.731 15.152"]}}, "clean_slab_r2SCAN": {"slab_gap_eV": 4.82, "ionisation_energy_of_the_highest_filled_level_which_may_be_a_surface_state_eV": 6.54, "largest_move_from_the_crystal's_sites_ang": 0.17}, "rigid_opening_with_guests_r2SCAN": {"columns": ["opening_ang", "energy_J_per_m2", "traction_GPa", "gap_eV", "largest_moment_muB"], "rows": ["0 | 0.0 | -0.14 | 0.0 | –", "0.25 | 0.556 | 35.7 | 0.0 | –", "0.39 | 1.072 | 39.0 | 0.0 | 0.16", "0.45 | 1.305 | 38.8 | 0.0 | 0.17", "0.65 | 2.044 | 34.4 | 0.0 | 0.2", "0.9 | 2.801 | 26.0 | 0.0 | 0.22", "1.4 | 3.732 | 12.6 | 0.04 | 0.26", "2.2 | 4.305 | 3.62 | 0.07 | 0.28", "apart | 4.526 | – | 0.08 | 0.28"]}, "rigid_opening_clean_r2SCAN": {"columns": ["opening_ang", "energy_J_per_m2", "traction_GPa", "gap_eV"], "rows": ["0 | 0.0 | -0.03 | 7.19", "0.25 | 0.601 | 38.8 | 6.73", "0.4 | 1.225 | 43.1 | 6.26", "0.45 | 1.44 | 42.9 | 6.1", "0.65 | 2.259 | 38.2 | 5.46", "0.9 | 3.101 | 29.1 | 4.77", "1.4 | 4.142 | 14.0 | 3.81", "2.2 | 4.78 | 4.02 | 3.18", "apart | 5.023 | – | 3.42"]}, "notes_on_the_results": {"doubts": ["The clean slab's relaxation reaches its held middle, whose bonds changed by up to 2.1% and whose forces reach 0.5 eV/Å. So a thicker slab may give a lower work."]}, "run_times": ["r²SCAN relaxation of the crystal, in VASP (10 atoms): 215 s on 32 vCPUs (Intel Xeon).", "a search of cuts and their faces on the learned potential PET-MAD (30 atoms): 221 s on 16 vCPUs (AMD EPYC).", "r²SCAN relaxation of a slab, in VASP (30 atoms): 1,059 s on 16 vCPUs (Intel Xeon).", "r²SCAN relaxation of a slab, from a shake, in VASP (30 atoms): 565 s on 16 vCPUs (AMD EPYC).", "a search of faces in a wider cell on the learned potential PET-MAD (60 atoms): 406 s on 16 vCPUs (Intel Xeon).", "r²SCAN relaxation of a slab, in VASP, 3 runs (60 atoms): 320 to 1,787 s each on 32 vCPUs (AMD EPYC).", "r²SCAN relaxation of a slab, from a shake, in VASP, 2 runs (60 atoms): 2,102 to 4,131 s each on 32 vCPUs (AMD EPYC).", "a search of a guest's sites on the learned potential PET-MAD (60 atoms): 506 s on 16 vCPUs (AMD EPYC).", "r²SCAN single point of the closed cell, in VASP, 5 runs (60 atoms): 110 to 683 s each on 32 vCPUs (AMD EPYC, Intel Xeon).", "r²SCAN single point of a slab, in VASP, 6 runs (60 atoms): 356 to 2,186 s each on 32 vCPUs (AMD EPYC, Intel Xeon).", "r²SCAN single point of a partly opened cut, in VASP, 14 runs (60 atoms): 324 to 6,810 s each on 32 vCPUs (AMD EPYC, Intel Xeon).", "PBEsol relaxation of the crystal, in VASP (10 atoms): 32 s on 32 vCPUs (AMD EPYC).", "PBEsol single point of the closed cell, in VASP, 2 runs (60 atoms): 325 to 401 s each on 32 vCPUs (AMD EPYC).", "PBEsol single point of a slab, in VASP, 4 runs (60 atoms): 357 to 1,481 s each on 32 vCPUs (AMD EPYC).", "PBEsol single point of a partly opened cut, in VASP, 2 runs (60 atoms): 355 to 557 s each on 32 vCPUs (AMD EPYC, Intel Xeon).", "r²SCAN+rVV10 single point of the closed cell, in VASP, 2 runs (60 atoms): 525 to 612 s each on 32 vCPUs (AMD EPYC, Intel Xeon).", "r²SCAN+rVV10 single point of a slab, in VASP, 4 runs (60 atoms): 544 to 2,095 s each on 32 vCPUs (AMD EPYC).", "r²SCAN+rVV10 single point of a partly opened cut, in VASP, 2 runs (60 atoms): 859 to 1,448 s each on 32 vCPUs (AMD EPYC).", "HSE06 single point of the closed cell, in VASP, 3 runs (60 atoms): 3,204 to 9,485 s each on 32 vCPUs (AMD EPYC).", "HSE06 single point of a slab, in VASP, 2 runs (60 atoms): 3,462 to 10,979 s each on 32 vCPUs (AMD EPYC).", "r²SCAN relaxation of the crystal with its guest, in VASP (60 atoms): 754 s on 32 vCPUs (AMD EPYC).", "r²SCAN trial of moments, in VASP (60 atoms): 354 s on 32 vCPUs (AMD EPYC).", "r²SCAN relaxation of the crystal with its guest, from a shake, in VASP (60 atoms): 1,073 s on 32 vCPUs (AMD EPYC)."]}